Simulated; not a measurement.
{"property": "how strain changes a point defect's energies", "host": "monoclinic ZrO2", "formula": "ZrO2", "defect": "Sr on a site of Zr paired with an interstitial H", "symbol": "Sr_Zr–H_i", "method": "Plane-wave PAW DFT, in a supercell of 144 sites with one k-point away from Γ, Gaussian smearing of 0.01 eV and no symmetry, at 0 K and without vibrations, dispersion or spin–orbit coupling. Each charge starts from its own lowest site, structure and spin, which a search of many sites, rebonded shapes and random moves had found in r²SCAN and HSE06, without strain and with an older build. HSE06 relaxed the atoms to 0.005 eV/Å without strain, and to 0.01 at each strain of the series. DD-r²SCAN and r²SCAN each moved the atoms again, without strain. Each method has its own lattice and elastic constants, and its cutoff's middle is 510 eV in HSE06, 570 eV in DD-r²SCAN and 570 eV in r²SCAN. DD-r²SCAN is a dielectric-dependent global hybrid on r²SCAN, whose 20.6% of exact exchange is the inverse of r²SCAN's optical permittivity. Each relaxed cell was searched for lower electronic states. A strained one starts from the unstrained structure and magnetic order, so another form may come lower under strain. Dipoles come from the stress less the perfect supercell's, averaged over the defect's own symmetry. Charged formation energies have Kumagai and Oba's correction, with r²SCAN's static permittivity and its slope in the strain. Their dipoles take the band edge's own slope, in place of the program's estimated offset.", "known_error": "Against measurements, and as a share of their mean size, HSE06 missed the volumes of 12 dopants in Si, Ge, GaAs and diamond by 20% on average, the pressure shifts of 16 levels in Si, Ge, GaAs and InP by 19%, and the traceless dipoles of 6 defects in Si and diamond by 26%, with every clear sign right. Most of those levels' shifts are largely the band's own. No other host was checked, and so no oxide or nitride.", "definitions": "Strain and stress are positive in tension. The conventional cell's a lies along x and its b in the plane of x and y, and tensors are listed as xx, yy, zz, yz, xz and xy. The elastic dipole is minus the formation energy's slope in the strain, with the atoms' chemical potentials fixed. The relaxation volume is that energy's slope in the pressure, where 1 Å³ is 6.24 meV/GPa. It's the crystal's change of volume at a fixed number of sites. An atom's listed neighbours are only its nearest, and may leave out bonds that are over about a tenth longer. A charged defect's values depend on where its electrons go, and have the Fermi level tied to the valence band's top unless they name the conduction band. Where a strain splits either edge, dipoles and slopes take its mean, while the series takes the highest valence state and the lowest conduction one. Under biaxial strain the crystal is a film on the named plane with a free face, and under uniaxial stress a bar along the named direction with free sides, both by linear elasticity. The values hold only for the printed form and its copies under the host's symmetry. Any form on an unlike site or along an unlike bond wasn't strained, though it can lie close in energy and have slopes of the other sign.", "notes": ["At the charge -3: In the search this pair lay above its separated parts at every Fermi level, so it isn't bound, and would last only while they can't move.", "By the search it can also take the charge +1 and +2, at which it wasn't strained.", "At a biaxial strain of -2% in HSE06, the charge -3 may have changed its form, as an atom moved 0.68 Å.", "At a biaxial strain of -1% in HSE06, the charge -3 may have changed its form, as an atom moved 0.60 Å and its energy is 31 meV higher than the stresses account for."], "host_crystal": {"space_group": "P2_1/c", "a_b_c_Å": {"HSE06": [5.15, 5.197, 5.323], "DD-r²SCAN": [5.135, 5.199, 5.305], "r²SCAN": [5.153, 5.225, 5.33]}, "β_in_HSE06_degrees": 99.6, "volume_per_atom_Å3": {"HSE06": 11.71, "DD-r²SCAN": 11.65, "r²SCAN": 11.8}, "bulk_modulus_GPa": {"HSE06": 203, "DD-r²SCAN": 185, "r²SCAN": 176}, "elastic_constants_in_HSE06_GPa": {"C11": 344, "C12": 177, "C13": 107, "C15": 45, "C22": 393, "C23": 170, "C25": -6, "C33": 293, "C35": 1, "C44": 87, "C46": -10, "C55": 92, "C66": 130}, "band_gap_eV": {"HSE06": 5.3, "DD-r²SCAN": 6.02, "r²SCAN": 4.15}, "gap_under_pressure_meV_per_GPa": {"HSE06": -3.6, "DD-r²SCAN": 1.9, "r²SCAN": 0.8}, "dipole_to_add_per_unit_charge_for_the_conduction_band_in_HSE06_eV": [0.1, 3.7, -3.5, 0.0, -2.1, 0.0]}, "states": [{"charge": -1, "net_spin_μB": 0, "structure_in_HSE06": {"point_group_within_0.1_Å": "1", "in_words": "One Sr has 7 O at 2.29 to 2.46 Å, and lies on a site of Zr, which in the perfect crystal has 7 neighbours at a mean 2.15 Å. One H lies between the sites, with 1 O at 0.97 Å. The host's other largest moves are O by 0.31 Å and O by 0.30 Å.", "nearest_atoms_Å": ["Sr -0.76 -0.85 -1.07", "H 0.77 0.88 1.04", "O 0.19 0.11 0.97", "O 1.14 -2.03 -0.56", "O 0.47 0.92 -1.83", "O -1.59 -2.41 -2.60", "O -2.04 -2.44 0.26", "O -2.46 0.44 0.12", "O -2.01 0.37 -2.79"]}, "Bader_charges_and_volumes_in_HSE06": "Sr +1.60 e and 14.2 Å³; H +0.60 e and 1.6 Å³; the perfect host's O -1.36 e and 12.7 Å³; the perfect host's Zr +2.73 e and 9.8 Å³", "elastic_dipole_eV": {"HSE06": [25.8, 20.6, 16.1, -0.5, 0.2, -0.3], "DD-r²SCAN": [26.2, 21.5, 16.4, -0.5, 0.3, -0.5], "r²SCAN": [25.0, 20.5, 15.6, -0.4, 0.5, -0.6]}, "relaxation_volume_Å3": {"HSE06": 16.2, "DD-r²SCAN": 17.8, "r²SCAN": 17.9}, "relaxation_volume_with_the_Fermi_level_at_the_conduction_band_Å3": {"HSE06": 16.8, "DD-r²SCAN": 17.5, "r²SCAN": 17.8}, "slopes_of_the_formation_energy": {"meV_per_%_of_biaxial_strain": {"(0 0 1)": {"HSE06": -310, "DD-r²SCAN": -309, "r²SCAN": -296}}, "meV_per_%_of_strain_under_uniaxial_stress": {"[1 0 0]": {"HSE06": -153, "DD-r²SCAN": -161, "r²SCAN": -153}}}}, {"charge": -3, "net_spin_μB": 0, "structure_in_HSE06": {"point_group_within_0.1_Å": "1", "in_words": "One Sr has 7 O at 2.29 to 2.50 Å and 1 Zr at 3.30 Å, and lies 0.17 Å from a site of Zr, which in the perfect crystal has 7 neighbours at a mean 2.15 Å. One H lies between the sites, with 2 Zr at 2.05 to 2.08 Å, 4 O at 2.25 to 2.33 Å and 1 Sr at 2.78 Å. One O has 2 Zr at 1.95 to 2.05 Å and 1 Sr at 2.33 Å, and lies 0.73 Å from a site of O, which in the perfect crystal has 3 neighbours at a mean 2.08 Å.", "nearest_atoms_Å": ["Sr 1.39 -0.64 -0.03", "O -0.13 0.92 -0.86", "H -1.21 -0.23 0.85", "Zr -1.39 1.76 0.38", "Zr -1.82 -0.30 2.83", "Zr -0.95 -0.24 -2.34", "O -2.60 -1.87 1.57", "O -3.16 0.79 1.36", "O 0.29 -2.52 0.67", "O -0.71 1.37 2.37", "O 2.27 0.90 1.49", "O 0.63 -1.48 -2.14", "O 2.77 0.93 -1.37", "O 2.71 -1.88 1.68", "O 3.18 -1.93 -1.17"]}, "Bader_charges_and_volumes_in_HSE06": "Sr +1.58 e and 14.1 Å³; H -0.55 e and 6.8 Å³; O -1.32 e and 12.4 Å³", "elastic_dipole_eV": {"HSE06": [27.0, 19.9, 12.2, 1.0, 1.2, 3.5], "DD-r²SCAN": [28.5, 19.2, 16.7, 1.1, 1.7, 3.6], "r²SCAN": [27.3, 18.4, 16.0, 1.0, 1.7, 3.4]}, "relaxation_volume_Å3": {"HSE06": 14.9, "DD-r²SCAN": 18.5, "r²SCAN": 18.6}, "relaxation_volume_with_the_Fermi_level_at_the_conduction_band_Å3": {"HSE06": 16.7, "DD-r²SCAN": 17.6, "r²SCAN": 18.2}, "slopes_of_the_formation_energy": {"meV_per_%_of_biaxial_strain": {"(0 0 1)": {"HSE06": -348, "DD-r²SCAN": -302, "r²SCAN": -290}}, "meV_per_%_of_strain_under_uniaxial_stress": {"[1 0 0]": {"HSE06": -168, "DD-r²SCAN": -187, "r²SCAN": -177}}}}], "levels": [{"transition": "(-1/-3)", "above_the_valence_band_eV": {"HSE06": 4.39, "DD-r²SCAN": 4.74, "r²SCAN": 3.54}, "growth_of_its_distance_from_the_valence_band_meV_per_GPa": {"HSE06": -4, "DD-r²SCAN": 2, "r²SCAN": 2}, "growth_of_its_distance_from_the_conduction_band_meV_per_GPa": {"HSE06": 0, "DD-r²SCAN": 0, "r²SCAN": -1}}], "agreement_of_the_methods": "Each of the defect's volumes and slopes has 3 methods. Of the 9 that aren't close to zero, they differ on the sign of 1 (the shift of (-1/-3) from the valence band), and their range is a median 9% of the largest size. They differ on the order of the charges' volumes.", "series_in_HSE06": {"hydrostatic_pressure": {"volume_change_%": [-1.5, 0.0, 1.5], "pressure_GPa": [2.91, 0.0, -3.05], "band_gap_eV": [5.294, 5.296, 5.311], "charge_-1": {"change_in_formation_energy_meV": [310, 0, -305], "mean_distance_from_Sr_to_its_7_nearest_O_Å": [2.37, 2.383, 2.398], "mean_distance_from_H_to_its_1_nearest_O_Å": [0.975, 0.972, 0.97]}, "charge_-3": {"change_in_formation_energy_meV": [315, 0, -270], "mean_distance_from_Sr_to_its_7_nearest_O_Å": [2.393, 2.402, 2.412], "mean_distance_from_H_to_its_2_nearest_Zr_Å": [2.053, 2.061, 2.07]}, "(-1/-3)_above_the_valence_band_eV": [4.395, 4.41]}, "biaxial_strain_on_(0 0 1)": {"strain_%": [-2.0, -1.0, 0.0, 1.0, 2.0], "stress_GPa": [-8.19, -4.09, 0.0, 3.97, 7.74], "volume_change_per_unit_strain": 1.05, "band_gap_eV": [5.553, 5.396, 5.296, 5.226, 5.17], "rise_of_the_valence_top_beyond_its_mean_slope_meV": [-42, -12, 0, -10, -36], "charge_-1": {"change_in_formation_energy_meV": [569, 305, 0, -307, -605], "mean_distance_from_Sr_to_its_7_nearest_O_Å": [2.368, 2.373, 2.383, 2.395, 2.407], "mean_distance_from_H_to_its_1_nearest_O_Å": [0.964, 0.969, 0.972, 0.973, 0.973]}, "charge_-3": {"change_in_formation_energy_meV": [504, 294, 0, -329, -626], "mean_distance_from_Sr_to_its_7_nearest_O_Å": [2.414, 2.412, 2.402, 2.408, 2.415], "mean_distance_from_H_to_its_2_nearest_Zr_Å": [2.45, 2.363, 2.061, 2.042, 2.031]}}, "uniaxial_stress_along_[1 0 0]": {"strain_%": [-1.0, 0.0, 1.0], "stress_GPa": [-2.3, 0.0, 2.43], "volume_change_per_unit_strain": 0.47, "band_gap_eV": [5.296, 5.296, 5.285], "charge_-1": {"change_in_formation_energy_meV": [149, 0, -158], "mean_distance_from_Sr_to_its_7_nearest_O_Å": [2.381, 2.383, 2.387], "mean_distance_from_H_to_its_1_nearest_O_Å": [0.973, 0.972, 0.971]}, "charge_-3": {"change_in_formation_energy_meV": [168, 0, -172], "mean_distance_from_Sr_to_its_7_nearest_O_Å": [2.404, 2.402, 2.401], "mean_distance_from_H_to_its_2_nearest_Zr_Å": [2.066, 2.061, 2.055]}}}, "run_times": ["HSE06 relaxation and search for lower states of the perfect supercell, in the DFT code (144 atoms): 37 s on one H200.", "HSE06 relaxation and search for lower states, in the DFT code, 3 runs (145 atoms): 33 to 39 s each on one H100.", "HSE06 relaxations and searches for lower states under strain of the perfect supercell, in the DFT code, 2 runs (144 atoms): 54 to 107 s each on one H100.", "HSE06 relaxations and searches for lower states under strain of the perfect supercell, in the DFT code (144 atoms): 51 s on one H200.", "HSE06 relaxations and searches for lower states under strain, in the DFT code, 2 runs (145 atoms): 209 to 225 s each on one H100.", "DD-r²SCAN relaxation and search for lower states of the perfect supercell, in the DFT code (144 atoms): 49 s on one H200.", "DD-r²SCAN relaxation and search for lower states, in the DFT code, 2 runs (145 atoms): 44 to 45 s each on one H100.", "r²SCAN relaxation and search for lower states of the perfect supercell, in the DFT code (144 atoms): 147 s on 8 vCPUs (AMD EPYC).", "r²SCAN relaxation and search for lower states, in the DFT code, 2 runs (145 atoms): 245 to 329 s each on 8 vCPUs (AMD EPYC 9755)."]}